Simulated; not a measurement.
{"material": "amorphous As₁₉Ge₆Se₇₅", "family": "chalcogenide glasses", "design": {"Ge": 6, "As": 19, "Sb": 0, "Si": 0, "Ga": 0, "chalcogens": {"Se": 100}}, "nominal_atomic_percent": {"As": 19, "Ge": 6, "Se": 75.0}, "method": "One small cell of this glass, which a learned potential quenched from the melt. r²SCAN-D3 in the DFT code relaxed the atoms without spin, in a cell whose volume the potential had set, and HSE06 was run on the result. A gap lies between a cell's highest filled and lowest empty levels at Γ. The gap without tail states leaves about four orbitals per hundred atoms out of each band. The formation energy is from the elements' crystals, with no correction. The quench is many orders of magnitude faster than any real melt's, and the glass has no hydrogen or pores, so a deposited film may be denser or lighter. This composition may crystallise or unmix when it is really melted. In tests r²SCAN-D3 lowered the potential's resting cells by 20 to 75 meV/atom, so the potential's structures are approximate.", "check_against_measurements": "None of these values has been checked against measurements.", "atoms_in_the_cell": {"As": 16, "Ge": 5, "Se": 62}, "shows_crystalline_order": false, "formation_energy_ev_per_atom": -0.006, "r2scan_gap_ev": 0.506, "r2scan_gap_without_tail_states_ev": 1.408, "hse06_gap_ev": 0.933, "hse06_gap_without_tail_states_ev": 1.934, "relaxation": {"converged": true, "steps": 28, "energy_change_ev": -3.593, "largest_force_left_ev_per_angstrom": 0.04}, "structure_from_the_learned_potential": {"cubic_cell_side_angstrom": 13.742, "positions_angstrom": {"As": [[5.536, 6.932, 2.937], [0.224, 1.286, 8.556], [6.572, 0.131, 0.158], [7.328, 9.495, 1.324], [9.768, 8.051, 8.023], [3.508, 9.759, 9.02], [0.314, 11.264, 9.975], [9.659, 4.336, 10.945], [5.882, 1.424, 2.188], [12.028, 12.365, 6.251], [12.182, 8.899, 4.381], [7.427, 1.184, 5.381], [1.313, 0.996, 11.878], [10.54, 11.457, 11.167], [0.644, 5.593, 0.632], [1.193, 8.663, 0.213]], "Ge": [[5.553, 3.017, 7.062], [8.711, 0.802, 11.253], [6.653, 8.503, 8.367], [13.033, 2.049, 5.275], [12.703, 5.17, 5.598]], "Se": [[12.753, 10.958, 11.986], [10.721, 11.229, 1.865], [11.61, 3.331, 6.683], [2.919, 5.475, 13.445], [6.995, 1.97, 12.427], [5.003, 1.164, 5.687], [9.728, 3.4, 0.683], [1.443, 7.824, 5.706], [2.278, 10.335, 11.036], [10.716, 10.434, 5.555], [13.691, 3.892, 3.854], [11.942, 0.124, 4.329], [7.591, 6.856, 4.23], [13.437, 7.163, 12.807], [3.281, 7.735, 13.056], [1.259, 1.274, 6.378], [13.225, 2.102, 0.642], [11.069, 6.78, 4.949], [7.694, 13.216, 9.542], [4.496, 5.04, 6.362], [0.967, 9.867, 6.811], [1.111, 7.333, 2.234], [10.815, 7.567, 10.171], [10.159, 13.42, 7.439], [8.495, 11.643, 2.38], [0.593, 6.118, 7.08], [7.41, 10.253, 12.784], [1.828, 11.109, 2.69], [4.187, 13.478, 13.508], [11.032, 8.925, 2.224], [0.795, 3.555, 9.194], [4.638, 11.867, 8.417], [13.33, 9.342, 8.652], [7.42, 9.048, 5.028], [0.454, 12.45, 1.312], [11.346, 5.367, 9.541], [5.202, 4.77, 10.027], [6.63, 6.998, 0.84], [3.226, 12.637, 3.799], [5.46, 11.933, 3.283], [11.14, 1.821, 1.751], [10.273, 2.177, 10.1], [8.466, 10.002, 8.599], [5.604, 12.573, 10.417], [8.407, 12.755, 6.019], [7.909, 6.498, 8.204], [3.437, 1.813, 12.73], [0.965, 0.896, 2.022], [0.479, 3.245, 11.491], [9.961, 13.191, 12.754], [5.784, 3.627, 1.207], [9.584, 9.549, 12.359], [7.917, 3.084, 6.814], [5.047, 4.562, 3.256], [5.005, 2.549, 9.316], [5.267, 8.69, 10.266], [5.459, 8.933, 6.336], [8.11, 1.684, 3.092], [2.123, 0.36, 9.683], [11.091, 4.535, 12.907], [3.779, 5.823, 8.487], [5.104, 10.431, 1.513]]}}, "structure_relaxed_by_dft": {"cubic_cell_side_angstrom": 13.742, "positions_angstrom": {"As": [[5.232, 7.017, 2.738], [0.131, 1.515, 8.593], [6.776, 0.372, 0.241], [7.672, 9.909, 1.325], [9.929, 7.622, 8.442], [3.615, 9.83, 8.866], [0.286, 10.916, 9.63], [9.554, 4.08, 10.927], [6.116, 1.827, 2.179], [12.032, 12.227, 6.062], [12.092, 8.827, 4.093], [7.798, 1.942, 5.488], [1.576, 0.613, 11.838], [10.701, 11.536, 11.0], [0.893, 5.65, 0.089], [0.905, 8.755, 0.907]], "Ge": [[5.711, 3.598, 7.196], [8.683, 0.632, 11.078], [6.804, 8.515, 8.482], [12.941, 1.9, 5.116], [12.546, 5.027, 5.174]], "Se": [[12.958, 11.143, 11.791], [11.117, 11.235, 1.71], [11.484, 3.271, 6.446], [3.05, 6.339, 12.965], [7.201, 2.023, 12.278], [5.44, 1.74, 5.699], [10.378, 3.95, 1.139], [1.66, 7.441, 6.181], [2.248, 10.165, 10.808], [10.658, 10.371, 5.353], [13.496, 3.583, 3.513], [11.853, 13.728, 4.177], [6.887, 6.167, 4.36], [13.463, 7.576, 12.938], [3.216, 8.468, 0.209], [1.119, 1.283, 6.384], [12.593, 0.919, 0.388], [10.958, 6.679, 4.52], [7.655, 12.754, 9.667], [4.75, 5.744, 6.756], [0.23, 9.298, 6.653], [0.915, 6.725, 2.249], [10.696, 7.255, 10.702], [10.182, 13.182, 7.383], [8.94, 12.015, 2.14], [0.362, 5.646, 6.873], [7.693, 9.955, 12.588], [1.512, 11.659, 3.897], [4.331, 0.126, 0.088], [10.935, 8.913, 1.976], [1.012, 3.512, 9.606], [4.552, 12.03, 8.344], [13.046, 8.819, 8.755], [7.552, 8.282, 5.074], [1.171, 12.267, 1.673], [11.278, 5.124, 9.646], [4.748, 4.837, 10.255], [6.52, 7.313, 0.845], [3.702, 12.455, 4.342], [5.237, 10.835, 3.771], [10.707, 1.593, 1.572], [10.086, 2.031, 9.792], [8.794, 9.76, 8.623], [5.379, 12.795, 10.379], [8.388, 13.325, 5.958], [7.823, 6.356, 8.686], [3.517, 1.9, 12.475], [0.874, 0.875, 1.646], [0.11, 2.534, 11.537], [10.033, 13.159, 12.605], [5.656, 3.786, 0.923], [9.969, 9.582, 12.273], [8.094, 3.874, 6.949], [4.234, 4.784, 2.485], [4.967, 2.721, 9.251], [5.3, 8.891, 10.278], [5.759, 9.056, 6.404], [8.185, 2.66, 3.257], [1.866, 0.089, 9.509], [11.192, 4.283, 12.763], [3.327, 5.812, 8.688], [5.575, 11.156, 1.399]]}}, "run_times": ["a learned potential's quench at 0.5 K/ps in LAMMPS, 4 melts to a run, 4 runs (400 atoms): 6,882 to 7,245 s each on 4 vCPUs (AMD EPYC).", "a learned potential's quench of 6 small cells in LAMMPS (83 atoms): 278 s on 4 vCPUs (AMD EPYC).", "r²SCAN-D3 relaxation, 6 runs (78 to 83 atoms): 254 to 652 s each on 16 vCPUs (AMD EPYC, Intel Xeon).", "r²SCAN-D3 single point, 6 runs (78 to 83 atoms): 10 to 30 s each on 16 vCPUs (AMD EPYC, Intel Xeon).", "HSE06 single point, 6 runs (78 to 83 atoms): 36 to 70 s each on 16 vCPUs (AMD EPYC, Intel Xeon)."]}